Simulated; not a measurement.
{"formula": "Ti4IrS8", "space_group": "C2/m", "property": "orbital make-up of the electronic states", "method": {"name": "r²SCAN, with Löwdin's projections of the states", "program": "our DFT code", "known_error": "In our tests on 61 crystals, our DFT code and VASP agreed within 0.05 eV on a centre and 1 point on a share nine times in ten, but another choice of orbitals often changes a share by 10 to 60% of itself, and typically moves a centre by 0.1 eV, or by 0.3 for an early metal's d and 0.7 for a metal's p."}, "notes": ["Our DFT code projects the states on free atoms' orbitals, made orthogonal by Löwdin's method, and our own script averages over energy, so counts and shares are approximate.", "A shell's centre is the mean energy of the middle 80% of its filled states, over all its element's atoms, and its marks are the means around their 10% and 90% points. Its count includes its share of the bonds, so a formally empty shell has one too.", "Energies are from the Fermi level, and states are counted down to −12 eV, or −17 for Ti 3d and S 3p. A shell may have gaps between its marks, so its centre is a mean and needn't be a level. Weight in a distant band can pull a mark far out, and the centre too.", "Densities of states are of both spins, and are converged to about 5%, except beside narrow peaks and in dips. Those at the Fermi level are averaged over about 0.1 eV, so beside a steep edge they take in its tail.", "The rest of the states lies in shells that aren't named, such as most elements' outer s, or in no orbital, as between the atoms. Most metals' empty p shells aren't projected on, so their neighbours' counts and shares take in part of that weight.", "These states are calculated without spin–orbit coupling, which would split Ir 5d."], "values": {"filled_shells": {"Ti 3d": {"electrons_per_atom": 2.8, "centre_eV": -3.35, "lower_mark_eV": null, "upper_mark_eV": -0.3}, "Ir 5d": {"electrons_per_atom": 7.6, "centre_eV": -3.75, "lower_mark_eV": -6.3, "upper_mark_eV": -1.3}, "S 3p": {"electrons_per_atom": 4.5, "centre_eV": -4.14, "lower_mark_eV": -6.3, "upper_mark_eV": -2.0}}, "states_at_the_fermi_level_per_eV_per_atom": 0.48, "mean_states_per_eV_per_atom_in_ranges_from_the_fermi_level": {"−1.5 to 0 eV": 0.28, "−0.3 to 0 eV": 0.43, "0 to 0.3 eV": 0.52, "0 to 1.5 eV": 0.84}, "shares_at_the_fermi_level_percent": {"Ti 3d": 64, "S 3p": 16, "Ir 5d": 13, "the rest": 6}, "states_at_the_fermi_level_per_eV_per_atom_of_its_element": {"Ti 3d": 1.0, "Ir 5d": 0.83, "S 3p": 0.12}}, "structure": {"cell": {"a": 11.356, "b": 6.851, "c": 8.109, "beta": 133.44}, "sites": [["Ti", "4g", 0, 0.2647, 0], ["Ti", "4i", 0.2646, 0, 0.5089], ["Ir", "2c", 0, 0, 0.5], ["S", "4i", 0.0298, 0, 0.825], ["S", "4i", 0.4525, 0, 0.166], ["S", "8j", 0.2057, 0.2435, 0.6684]], "relaxed_in": "r²SCAN", "starting_structure": "a guess, made by putting other elements into another crystal's structure, and relaxing or resizing it with learned potentials"}, "ground_state": {"method": "r²SCAN", "program": "our DFT code", "energy_above_hull_meV_per_atom": 8, "magnetic_order": "none"}, "notes_on_the_results": {"notes": ["Part of Ti 3d lies far down, among the s bands, which pull its lower mark down to −8.5 eV, so that isn't given as a value.", "Within 1.5 eV of the Fermi level the density of states, per eV and atom and averaged over about 0.1 eV, is highest (1.48) at +1.40 eV. Unaveraged, it is under 0.002, as in a gap or a very light band, from about −1.07 to −0.82 eV."]}, "run_times": {"this_property": ["Our DFT code, r²SCAN single point with density of states (13 atoms, 7×7×7 k-mesh, 13×13×13 k-mesh for the density of states): 59 s on 16 vCPUs (AMD EPYC)."]}}